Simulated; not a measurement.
{"formula": "Gd3ScO6", "space_group": "R-3", "property": "altermagnetism and spin splitting", "method": {"name": "r²SCAN", "program": "dft", "known_error": "Its classing of a given order agreed with a second analysis for all 137 antiferromagnets in our tests, so it is as sure as the calculated order and structure."}, "notes": ["The remaining notes are on the crystal's structure and ground state.", "The gap in r²SCAN is typically 20 to 30% too narrow, by our tests.", "r²SCAN can choose the wrong magnetic order, or give one to a crystal that really has none."], "values": {"is_altermagnet": false, "largest_spin_moment_within_a_sphere_μB": 6.84}, "structure": {"cell": {"a": 9.583, "c": 11.068}, "sites": [["Gd", "18f", 0.0409, 0.267, 0.2056], ["Sc", "3a", 0, 0, 0], ["Sc", "3b", 0, 0, 0.5], ["O", "18f", 0.0276, 0.1845, 0.8814], ["O", "18f", 0.0281, 0.2074, 0.404]], "relaxed_in": "r²SCAN", "starting_structure": "a guess, made by putting other elements into another crystal's structure, and relaxing or resizing it with learned potentials"}, "ground_state": {"method": "r²SCAN", "program": "dft", "energy_above_hull_meV_per_atom": 0, "magnetic_order": "antiferromagnetic"}, "notes_on_the_results": {"notes": ["In the calculated order, spins are opposed in all of the Gd–Gd pairs at 3.52 Å and in all at 3.54 Å. The real crystal's pattern can be another.", "It isn't an altermagnet, since an inversion takes one spin's atoms to the other's, which makes the two spins' bands the same at every k-point. None of the orders that were searched is one."]}}